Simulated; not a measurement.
{"material": "Im-3m Nb(100) on Pm-3m Mg₃NF₃(100)", "family": "metals on semiconductors and insulators", "design": {"substrate": "Mg3NF3", "film": "Nb", "fit": 1}, "method": "One abrupt interface between two stoichiometric slabs in vacuum, at 0 K, with the film strained to the substrate. Indices are on the axes of each space group's standard setting. Each crystal was relaxed beforehand in r²SCAN+rVV10 in VASP. The learned potential PET-MAD ranked its faces and endings, and with D3 chose the arrangement, and but for magnetic metals and some other magnets set the film's thinning and inner displacements and each slab's far face, which DFT holds as they are. r²SCAN+rVV10 in our DFT code (PAW, 480 eV, dipole correction) relaxed up to 6 Å on each side of the interface, and the same atoms of each slab alone, for up to three pairs of endings. The values are those of the pair with the highest work of separation less the cost of its two cuts, which is the potential's less what the bare slabs gain in DFT. Band edges are those of the unstrained bulk crystals in HSE06, plus any spin–orbit shift from r²SCAN in VASP, lined up by the atoms' potentials in each slab's middle, and followed to the interface along any field there.", "check_against_measurements": {"summary": "The barriers were compared with published measurements on 249 pairs, whatever face was measured and with a pair's two barriers related by its measured gap, and were 0.45 eV off for electrons and 0.53 for holes (root mean square), with the largest misses on wide gaps. Their differences between two substrates under one metal beat predicting none, though for electrons only narrowly without the gaps of over 5 eV, but those between two metals on one substrate didn't: they were 0.44 eV off against 0.38, though 70% of those measured at 0.2 eV or more had the right sign. The works were compared with those of 62 pairs, mostly from liquid drops on ceramics or glass and then raised by 28% (the median by which the solid metals' calculated surface energies exceed their liquids' measured surface tensions), and were 0.76 J/m² too high on average, most of all on nitrides, SiC and diamond, and their differences were worse than predicting none (1.04 against 0.54 J/m²). The dipole is unchecked. Where two metals' barriers were calculated to differ by 0.65 eV or more, the measured difference was typically a third of that, so a ranking of metals is the calculation's, and may not hold in real contacts. The 25 electron barriers that were calculated at 0.6 eV or less, with 1.5 eV or more for holes, were 0.5 eV too low on average. About a fifth of the library was added after this comparison: most of its magnets, ordered alloys and semimetals, every crystal of over 24 atoms, and those with Pr, Nd or a noble gas. Eleven electron barriers with those metals, seven of them Cr's, were then 0.77 eV off, or 0.43 without Cr on BN, which was 2.2 eV too low. Three more were stopped unfinished.", "properties": {"electron barrier": {"bar": "missed, with an error in a change of substrate of 0.63 eV, against a bar of 0.40 and 1.31 for predicting no change", "least_change_taken_as_resolved": "0.65 eV"}, "hole barrier": {"bar": "missed, with an error in a change of substrate of 0.80 eV, against a bar of 0.40 and 1.71 for predicting no change", "least_change_taken_as_resolved": "0.8 eV"}}, "failed": {"a barrier's change between two metals on one substrate": "an error of 0.44 eV, against a bar of 0.40 and 0.38 for predicting no change", "work of separation": "an error in a change of 1.04 J/m², against a bar of 0.45 and 0.54 for predicting no change"}}, "known_limit": "Against measurements of liquid metals on crystals with a gap, this method's works of separation did worse than predicting no change. They are those of ideal, clean faces, and can be many times the measured ones, above all on diamond, SiC and nitrides.", "warnings": ["Nothing tests how far the two crystals would react in time, or whether this interface could be grown. Other faces, endings or oxygen contents can give very different values."], "caution": "Some of these results are doubtful; see the notes after them.", "substrate": {"formula": "Mg3NF3", "space_group": "Pm-3m", "lattice_lengths_A": [4.181, 4.181, 4.181], "face": "(100)", "cells_in_the_ending": 1, "outer_planes_before_relaxing": "Mg₂NF, MgF₂ at 2.1 Å", "on_the_relaxed_bare_face": "each element's outermost atom lies at a depth of 0.0 Å for F, 0.2 Å for Mg and 0.2 Å for N", "hse06_gap_eV": 5.48, "r2scan_rvv10_gap_without_spin_orbit_coupling_eV": 4.52, "spin_orbit_coupling_included": false, "bare_ionisation_energy_eV": 6.04, "bare_electron_affinity_eV": 0.56}, "film": {"formula": "Nb", "space_group": "Im-3m", "lattice_lengths_A": [3.294, 3.294, 3.294], "face": "(100)", "cells_in_the_ending": 1, "outer_planes_before_relaxing": "Nb, Nb at 1.6 Å", "note": "The lattice lengths are the unstrained crystal's, and the bare levels the strained film's.", "bare_work_function_eV": 3.63}, "fit": "8 cells of Nb(100) on 5 of Mg₃NF₃(100), with [011] along [012], in 87.4 Å² and 231 atoms; the film is strained by +0.3% and +0.3% in the plane and −0.3% along its normal", "values": {"electron_barrier_eV": 1.6, "hole_barrier_eV": 3.88, "work_of_separation_J_per_m2": 1.36, "shortest_distance_across_A": 2.07, "interface_dipole_eV": 1.48}, "standard_errors": {}, "definitions": {"electron_barrier_eV": "The substrate's conduction edge less the Fermi level.", "hole_barrier_eV": "The Fermi level less the substrate's valence edge.", "work_of_separation_J_per_m2": "The energy to part the interface into two relaxed slabs, with the film still strained.", "shortest_distance_across_A": "The shortest distance between an atom of the substrate and one of the film.", "interface_dipole_eV": "How far joining raises the film's levels against the substrate's, from where a common vacuum level puts them."}, "search": ["the learned potential PET-MAD, with D3's dispersion, relaxed 32 placings of 2 pairs of endings, and has a work of separation of 1.65 J/m² for this one", "Mg₃NF₃ ends, before relaxing and in one cell of its face, in Mg₂NF, MgF₂ at 2.1 Å"], "other_endings": ["in the same DFT with Mg₃NF₃ ending in MgF₂, Mg₂NF at 2.1 Å, which ranks 0.54 J/m² behind: electron barrier 1.93 eV, hole barrier 3.55 eV, dipole +1.86 eV and work of separation 0.83 J/m², with a bare ionisation energy of 5.32 eV for Mg₃NF₃ and Nb–F nearest across (its joined cell's furthest atom, of Nb, moved 0.46 Å)"], "bonding": "shortest distance across 2.07 Å (Nb–N, the film's atom first); contacts within 1.17 times their covalent radii and 0.7 Å of both atoms' shortest: Nb–N 5.7 per nm² at 2.07–2.74 Å, Nb–Mg 11.4 per nm² at 2.86–3.34 Å", "structure": {"cell_A": [[4.181, 8.362, 0.0], [-8.362, 4.181, 0.0], [0.0, 0.0, 44.8]], "symbols": "Mg F F Mg Mg N F Mg F F Mg Mg N F Mg F F Mg Mg N F Mg F F Mg Mg N F Mg F F Mg Mg N F Mg F F Mg Mg N F Mg F F Mg Mg N F Mg F F Mg Mg N F Mg F F Mg Mg N F Mg F F Mg Mg N F Mg F F Mg Mg N F Mg F F Mg Mg N F Mg F F Mg Mg N F Mg F F Mg Mg N F Mg F F Mg Mg N F Mg F F Mg Mg N F Mg F F Mg Mg N F Mg F F Mg Mg N F Mg F F Mg Mg N F Mg F F Mg Mg N F Mg F F Mg Mg N F Mg F F Mg Mg N F Mg F F Mg Mg N F Mg F F Mg Mg N F Mg F F Mg Mg N F Nb Nb Nb Nb Nb Nb Nb Nb Nb Nb Nb Nb Nb Nb Nb Nb Nb Nb Nb Nb Nb Nb Nb Nb Nb Nb Nb Nb Nb Nb Nb Nb Nb Nb Nb Nb Nb Nb Nb Nb Nb Nb Nb Nb Nb Nb Nb Nb Nb Nb Nb Nb Nb Nb Nb Nb", "substrate_atoms": 175, "positions_from_the_learned_potential_A": [[-2.09, 6.27, 6.97], [-2.1, 4.18, 6.9], [-4.19, 6.27, 6.9], [-4.18, 6.27, 9.0], [-2.1, 4.18, 9.0], [-2.09, 6.27, 9.02], [-4.18, 4.18, 9.04], [-2.09, 6.27, 11.12], [-2.09, 4.18, 11.12], [-4.18, 6.27, 11.12], [-4.18, 6.27, 13.21], [-2.09, 4.18, 13.21], [-2.09, 6.27, 13.21], [-4.18, 4.18, 13.21], [-2.09, 6.27, 15.3], [-2.09, 4.18, 15.3], [-4.18, 6.27, 15.3], [-4.18, 6.27, 17.39], [-2.09, 4.18, 17.39], [-2.09, 6.27, 17.39], [-4.18, 4.18, 17.39], [-2.09, 6.27, 19.48], [-2.09, 4.18, 19.48], [-4.18, 6.27, 19.48], [-4.19, 6.27, 21.56], [-2.09, 4.18, 21.57], [-2.1, 6.28, 21.59], [-4.18, 4.18, 21.62], [-2.13, 6.3, 23.66], [-2.08, 4.19, 23.69], [-4.18, 6.32, 23.72], [-4.22, 6.28, 25.84], [-2.08, 4.19, 25.72], [-2.12, 6.22, 25.92], [-4.17, 4.2, 25.4], [-2.09, 10.45, 6.97], [-2.1, 8.36, 6.9], [-4.19, 10.45, 6.9], [-4.18, 10.45, 9.0], [-2.1, 8.36, 9.0], [-2.09, 10.45, 9.02], [-4.18, 8.36, 9.04], [-2.09, 10.45, 11.12], [-2.09, 8.36, 11.12], [-4.18, 10.45, 11.12], [-4.18, 10.45, 13.21], [-2.09, 8.36, 13.21], [-2.09, 10.45, 13.21], [-4.18, 8.36, 13.21], [-2.09, 10.45, 15.3], [-2.09, 8.36, 15.3], [-4.18, 10.45, 15.3], [-4.18, 10.45, 17.39], [-2.09, 8.36, 17.39], [-2.09, 10.45, 17.39], [-4.18, 8.36, 17.39], [-2.09, 10.45, 19.48], [-2.09, 8.36, 19.48], [-4.18, 10.45, 19.48], [-4.18, 10.45, 21.58], [-2.09, 8.36, 21.55], [-2.08, 10.44, 21.59], [-4.18, 8.37, 21.61], [-2.06, 10.37, 23.65], [-2.09, 8.33, 23.77], [-4.17, 10.45, 23.75], [-4.17, 10.47, 25.81], [-2.02, 8.32, 25.98], [-1.99, 10.46, 25.77], [-4.14, 8.4, 25.65], [-6.28, 6.27, 6.97], [-6.28, 4.18, 6.9], [-0.0, 2.09, 6.9], [-0.0, 2.09, 9.0], [-6.28, 4.18, 9.0], [-6.28, 6.27, 9.02], [4.18, 8.36, 9.04], [-6.27, 6.27, 11.12], [-6.28, 4.18, 11.12], [-0.0, 2.09, 11.12], [0.0, 2.09, 13.21], [-6.27, 4.18, 13.21], [-6.27, 6.27, 13.21], [0.0, 0.0, 13.21], [-6.27, 6.27, 15.3], [-6.27, 4.18, 15.3], [0.0, 2.09, 15.3], [0.0, 2.09, 17.39], [-6.27, 4.18, 17.39], [-6.27, 6.27, 17.39], [0.0, 0.0, 17.39], [-6.27, 6.27, 19.48], [-6.27, 4.18, 19.48], [0.0, 2.09, 19.48], [0.01, 2.09, 21.56], [-6.27, 4.17, 21.57], [-6.27, 6.27, 21.58], [-4.18, 12.54, 21.61], [-6.28, 6.28, 23.64], [-6.3, 4.17, 23.66], [0.01, 2.05, 23.73], [0.06, 2.07, 25.88], [-6.27, 4.19, 25.64], [-6.26, 6.26, 25.85], [4.15, 8.34, 25.62], [2.09, 6.27, 6.97], [2.08, 4.18, 6.9], [-0.0, 6.27, 6.9], [-0.0, 6.27, 9.0], [2.09, 4.18, 9.0], [2.09, 6.27, 9.02], [-0.0, 4.18, 9.04], [2.09, 6.27, 11.12], [2.09, 4.18, 11.12], [-0.0, 6.27, 11.12], [0.0, 6.27, 13.21], [2.09, 4.18, 13.21], [2.09, 6.27, 13.21], [0.0, 4.18, 13.21], [2.09, 6.27, 15.3], [2.09, 4.18, 15.3], [0.0, 6.27, 15.3], [0.0, 6.27, 17.39], [2.09, 4.18, 17.39], [2.09, 6.27, 17.39], [0.0, 4.18, 17.39], [2.09, 6.27, 19.48], [2.09, 4.18, 19.48], [0.0, 6.27, 19.48], [-0.01, 6.28, 21.57], [2.09, 4.19, 21.57], [2.09, 6.29, 21.59], [0.0, 4.19, 21.62], [2.07, 6.35, 23.65], [-6.24, 8.37, 23.67], [-0.05, 6.3, 23.7], [-0.07, 6.2, 25.76], [-6.24, 8.35, 25.66], [2.01, 6.28, 25.76], [0.01, 4.16, 25.43], [-2.09, 2.09, 6.97], [2.08, 8.36, 6.9], [-0.0, 10.45, 6.9], [-0.0, 10.45, 9.0], [2.09, 8.36, 9.0], [-2.09, 2.09, 9.02], [-0.0, 8.36, 9.04], [-2.09, 2.09, 11.12], [2.09, 8.36, 11.12], [-0.0, 10.45, 11.12], [-0.0, 10.45, 13.21], [2.09, 8.36, 13.21], [-2.09, 2.09, 13.21], [0.0, 8.36, 13.21], [-2.09, 2.09, 15.3], [2.09, 8.36, 15.3], [-0.0, 10.45, 15.3], [-0.0, 10.45, 17.39], [2.09, 8.36, 17.39], [-2.09, 2.09, 17.39], [0.0, 8.36, 17.39], [-2.09, 2.09, 19.48], [2.09, 8.36, 19.48], [-0.0, 10.45, 19.48], [-4.17, 2.09, 21.57], [2.09, 8.37, 21.55], [-2.08, 2.09, 21.59], [0.0, 8.36, 21.61], [-2.03, 2.07, 23.66], [2.09, 8.4, 23.76], [0.05, 10.42, 23.7], [-4.1, 2.17, 25.76], [2.02, 8.42, 25.95], [-2.06, 2.15, 25.92], [0.0, 8.36, 25.64], [-3.7, 8.91, 37.9], [-2.65, 11.01, 36.44], [3.62, 7.88, 34.78], [-2.65, 11.01, 33.13], [3.59, 7.95, 31.59], [-2.7, 11.07, 30.16], [3.87, 7.92, 28.41], [-5.79, 4.73, 37.9], [-4.74, 6.83, 36.44], [1.53, 3.69, 34.78], [-4.74, 6.83, 33.13], [1.42, 3.65, 31.54], [-4.67, 6.8, 29.92], [1.43, 3.47, 28.36], [-2.65, 5.78, 37.9], [-1.61, 7.87, 36.44], [-3.69, 8.92, 34.78], [-1.61, 7.87, 33.13], [-3.66, 8.83, 31.59], [-1.56, 7.98, 29.62], [-3.9, 8.86, 28.42], [0.48, 6.82, 37.9], [1.53, 8.92, 36.44], [-0.56, 9.97, 34.78], [1.53, 8.92, 33.13], [-0.54, 9.94, 31.45], [1.49, 8.81, 29.62], [-1.87, 10.62, 27.83], [-0.56, 9.96, 37.9], [-3.7, 3.69, 36.44], [-5.79, 4.74, 34.78], [-3.7, 3.69, 33.13], [-5.68, 4.79, 31.53], [-3.73, 3.66, 29.63], [-5.73, 5.06, 28.29], [-1.61, 2.64, 37.9], [-0.56, 4.74, 36.44], [-2.65, 5.78, 34.78], [-0.56, 4.74, 33.13], [-2.54, 5.76, 31.4], [-0.54, 4.78, 29.67], [-2.45, 5.95, 28.1], [1.53, 3.69, 37.9], [2.58, 5.78, 36.44], [0.49, 6.83, 34.78], [2.58, 5.78, 33.13], [0.47, 6.88, 31.46], [2.63, 5.73, 30.17], [1.89, 6.16, 27.82], [3.62, 7.87, 37.9], [0.48, 1.6, 36.44], [-1.6, 2.65, 34.78], [0.49, 1.6, 33.13], [-1.72, 2.65, 31.4], [0.41, 1.63, 29.92], [-1.79, 2.45, 28.1]], "relaxed_positions_A": [[-2.09, 6.27, 6.97], [-2.1, 4.18, 6.9], [-4.19, 6.27, 6.9], [-4.18, 6.27, 9.0], [-2.1, 4.18, 9.0], [-2.09, 6.27, 9.02], [-4.18, 4.18, 9.04], [-2.09, 6.27, 11.12], [-2.09, 4.18, 11.12], [-4.18, 6.27, 11.12], [-4.18, 6.27, 13.21], [-2.09, 4.18, 13.21], [-2.09, 6.27, 13.21], [-4.18, 4.18, 13.21], [-2.09, 6.27, 15.3], [-2.09, 4.18, 15.3], [-4.18, 6.27, 15.3], [-4.18, 6.27, 17.39], [-2.09, 4.18, 17.39], [-2.09, 6.27, 17.39], [-4.18, 4.18, 17.39], [-2.09, 6.27, 19.48], [-2.09, 4.18, 19.48], [-4.18, 6.27, 19.48], [-4.18, 6.27, 21.58], [-2.09, 4.18, 21.59], [-2.1, 6.27, 21.58], [-4.18, 4.18, 21.59], [-2.14, 6.3, 23.69], [-2.08, 4.18, 23.68], [-4.19, 6.31, 23.68], [-4.22, 6.27, 25.84], [-2.09, 4.18, 25.76], [-2.14, 6.22, 25.93], [-4.17, 4.18, 25.4], [-2.09, 10.45, 6.97], [-2.1, 8.36, 6.9], [-4.19, 10.45, 6.9], [-4.18, 10.45, 9.0], [-2.1, 8.36, 9.0], [-2.09, 10.45, 9.02], [-4.18, 8.36, 9.04], [-2.09, 10.45, 11.12], [-2.09, 8.36, 11.12], [-4.18, 10.45, 11.12], [-4.18, 10.45, 13.21], [-2.09, 8.36, 13.21], [-2.09, 10.45, 13.21], [-4.18, 8.36, 13.21], [-2.09, 10.45, 15.3], [-2.09, 8.36, 15.3], [-4.18, 10.45, 15.3], [-4.18, 10.45, 17.39], [-2.09, 8.36, 17.39], [-2.09, 10.45, 17.39], [-4.18, 8.36, 17.39], [-2.09, 10.45, 19.48], [-2.09, 8.36, 19.48], [-4.18, 10.45, 19.48], [-4.18, 10.45, 21.59], [-2.09, 8.35, 21.57], [-2.08, 10.44, 21.58], [-4.18, 8.37, 21.58], [-2.06, 10.36, 23.66], [-2.08, 8.33, 23.7], [-4.18, 10.44, 23.71], [-4.18, 10.46, 25.8], [-2.04, 8.31, 26.05], [-2.01, 10.45, 25.77], [-4.14, 8.38, 25.59], [-6.28, 6.27, 6.97], [-6.28, 4.18, 6.9], [-0.0, 2.09, 6.9], [-0.0, 2.09, 9.0], [-6.28, 4.18, 9.0], [-6.28, 6.27, 9.02], [4.18, 8.36, 9.04], [-6.27, 6.27, 11.12], [-6.28, 4.18, 11.12], [-0.0, 2.09, 11.12], [0.0, 2.09, 13.21], [-6.27, 4.18, 13.21], [-6.27, 6.27, 13.21], [0.0, 0.0, 13.21], [-6.27, 6.27, 15.3], [-6.27, 4.18, 15.3], [0.0, 2.09, 15.3], [0.0, 2.09, 17.39], [-6.27, 4.18, 17.39], [-6.27, 6.27, 17.39], [0.0, 0.0, 17.39], [-6.27, 6.27, 19.48], [-6.27, 4.18, 19.48], [0.0, 2.09, 19.48], [0.0, 2.09, 21.58], [-6.27, 4.17, 21.58], [-6.27, 6.27, 21.58], [-4.18, 12.53, 21.57], [-6.29, 6.28, 23.66], [-6.29, 4.16, 23.63], [0.01, 2.07, 23.68], [0.06, 2.06, 25.96], [-6.3, 4.18, 25.61], [-6.26, 6.24, 25.83], [4.14, 8.35, 25.52], [2.09, 6.27, 6.97], [2.08, 4.18, 6.9], [-0.0, 6.27, 6.9], [-0.0, 6.27, 9.0], [2.09, 4.18, 9.0], [2.09, 6.27, 9.02], [-0.0, 4.18, 9.04], [2.09, 6.27, 11.12], [2.09, 4.18, 11.12], [-0.0, 6.27, 11.12], [0.0, 6.27, 13.21], [2.09, 4.18, 13.21], [2.09, 6.27, 13.21], [0.0, 4.18, 13.21], [2.09, 6.27, 15.3], [2.09, 4.18, 15.3], [0.0, 6.27, 15.3], [0.0, 6.27, 17.39], [2.09, 4.18, 17.39], [2.09, 6.27, 17.39], [0.0, 4.18, 17.39], [2.09, 6.27, 19.48], [2.09, 4.18, 19.48], [0.0, 6.27, 19.48], [-0.01, 6.27, 21.59], [2.09, 4.19, 21.58], [2.09, 6.28, 21.59], [0.01, 4.19, 21.59], [2.07, 6.33, 23.67], [-6.25, 8.37, 23.67], [-0.05, 6.3, 23.7], [-0.08, 6.2, 25.77], [-6.24, 8.33, 25.7], [2.02, 6.28, 25.75], [0.0, 4.16, 25.46], [-2.09, 2.09, 6.97], [2.08, 8.36, 6.9], [-0.0, 10.45, 6.9], [-0.0, 10.45, 9.0], [2.09, 8.36, 9.0], [-2.09, 2.09, 9.02], [-0.0, 8.36, 9.04], [-2.09, 2.09, 11.12], [2.09, 8.36, 11.12], [-0.0, 10.45, 11.12], [0.0, 10.45, 13.21], [2.09, 8.36, 13.21], [-2.09, 2.09, 13.21], [0.0, 8.36, 13.21], [-2.09, 2.09, 15.3], [2.09, 8.36, 15.3], [0.0, 10.45, 15.3], [0.0, 10.45, 17.39], [2.09, 8.36, 17.39], [-2.09, 2.09, 17.39], [0.0, 8.36, 17.39], [-2.09, 2.09, 19.48], [2.09, 8.36, 19.48], [0.0, 10.45, 19.48], [-4.17, 2.09, 21.59], [2.09, 8.37, 21.58], [-2.08, 2.09, 21.59], [0.0, 8.36, 21.58], [-2.02, 2.08, 23.7], [2.07, 8.39, 23.71], [0.05, 10.41, 23.69], [-4.1, 2.15, 25.76], [2.05, 8.42, 25.95], [-2.05, 2.14, 25.93], [-0.0, 8.36, 25.67], [-3.71, 8.95, 38.01], [-2.66, 11.05, 36.55], [3.61, 7.91, 34.89], [-2.66, 11.05, 33.23], [3.59, 7.99, 31.69], [-2.66, 11.09, 30.25], [3.87, 7.88, 28.5], [-5.8, 4.77, 38.01], [-4.75, 6.86, 36.55], [1.52, 3.73, 34.89], [-4.75, 6.87, 33.23], [1.44, 3.7, 31.65], [-4.7, 6.84, 29.99], [1.48, 3.65, 28.53], [-2.67, 5.82, 38.01], [-1.62, 7.91, 36.55], [-3.71, 8.96, 34.89], [-1.62, 7.91, 33.23], [-3.68, 8.88, 31.69], [-1.62, 8.03, 29.78], [-3.93, 8.94, 28.5], [0.47, 6.86, 38.01], [1.52, 8.96, 36.55], [-0.57, 10.0, 34.89], [1.52, 8.96, 33.23], [-0.55, 9.99, 31.59], [1.49, 8.82, 29.8], [-1.92, 10.69, 27.84], [-0.57, 10.0, 38.01], [-3.71, 3.73, 36.55], [-5.8, 4.78, 34.89], [-3.71, 3.73, 33.23], [-5.72, 4.81, 31.63], [-3.74, 3.7, 29.69], [-5.91, 5.1, 28.29], [-1.62, 2.68, 38.01], [-0.57, 4.77, 36.55], [-2.66, 5.82, 34.89], [-0.57, 4.78, 33.23], [-2.63, 5.79, 31.48], [-0.64, 4.82, 29.8], [-2.52, 5.97, 28.19], [1.52, 3.72, 38.01], [2.56, 5.82, 36.55], [0.47, 6.87, 34.89], [2.56, 5.82, 33.23], [0.42, 6.9, 31.62], [2.57, 5.8, 30.29], [1.94, 6.17, 27.81], [3.61, 7.91, 38.01], [0.47, 1.64, 36.55], [-1.62, 2.69, 34.89], [0.47, 1.64, 33.23], [-1.68, 2.7, 31.49], [0.4, 1.65, 29.99], [-1.8, 2.44, 28.21]], "largest_force_eV_per_A": 0.073}, "notes_on_the_results": {"warnings": ["The joined cell has rearranged, moving an atom of Nb in Nb by 1.7 Å, and another search could end elsewhere."]}, "run_times": ["structure search with the learned potential PET-MAD and D3 (231 atoms): 481 s on 16 vCPUs (AMD EPYC).", "r²SCAN+rVV10 potentials and edges of a bulk crystal in our DFT code (7 atoms): 17 s on 16 vCPUs (Intel Xeon).", "HSE06 band edges of a bulk crystal in our DFT code (7 atoms): 4 s on 16 vCPUs (Intel Xeon).", "r²SCAN+rVV10 relaxation of a slab in our DFT code, 2 runs (231 atoms): 3,615 to 5,816 s each on 16 vCPUs (Intel Xeon).", "r²SCAN+rVV10 single point of a slab in our DFT code, 2 runs (231 atoms): 281 to 359 s each on 60 vCPUs (Intel Xeon).", "r²SCAN+rVV10 relaxation of a slab in our DFT code, 4 runs (56 to 231 atoms): 21 to 822 s each on 16 vCPUs (AMD EPYC, Intel Xeon).", "r²SCAN+rVV10 single point of a slab in our DFT code, 3 runs (56 to 175 atoms): 28 to 148 s each on 16 vCPUs (AMD EPYC, Intel Xeon)."]}